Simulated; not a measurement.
{"material": "P6₃/mmc Zr₂InN(0001) on P4/nmm CaHBr(001)", "family": "metals on semiconductors and insulators", "design": {"substrate": "CaHBr", "film": "Zr2InN", "fit": 1}, "method": "One abrupt interface between two stoichiometric slabs in vacuum, at 0 K, with the film strained to the substrate. Indices are on the axes of each space group's standard setting. Each crystal was relaxed beforehand in r²SCAN+rVV10 in VASP. The learned potential PET-MAD ranked its faces and endings, and with D3 chose the arrangement, and but for magnetic metals and some other magnets set the film's thinning and inner displacements and each slab's far face, which DFT holds as they are. r²SCAN+rVV10 in our DFT code (PAW, 480 eV, dipole correction) relaxed up to 6 Å on each side of the interface, and the same atoms of each slab alone, for up to three pairs of endings. The values are those of the pair with the highest work of separation less the cost of its two cuts, which is the potential's less what the bare slabs gain in DFT. Band edges are those of the unstrained bulk crystals in HSE06, plus any spin–orbit shift from r²SCAN in VASP, lined up by the atoms' potentials in each slab's middle, and followed to the interface along any field there.", "check_against_measurements": {"summary": "The barriers were compared with published measurements on 249 pairs, whatever face was measured and with a pair's two barriers related by its measured gap, and were 0.45 eV off for electrons and 0.53 for holes (root mean square), with the largest misses on wide gaps. Their differences between two substrates under one metal beat predicting none, though for electrons only narrowly without the gaps of over 5 eV, but those between two metals on one substrate didn't: they were 0.44 eV off against 0.38, though 70% of those measured at 0.2 eV or more had the right sign. The works were compared with those of 62 pairs, mostly from liquid drops on ceramics or glass and then raised by 28% (the median by which the solid metals' calculated surface energies exceed their liquids' measured surface tensions), and were 0.76 J/m² too high on average, most of all on nitrides, SiC and diamond, and their differences were worse than predicting none (1.04 against 0.54 J/m²). The dipole is unchecked. Where two metals' barriers were calculated to differ by 0.65 eV or more, the measured difference was typically a third of that, so a ranking of metals is the calculation's, and may not hold in real contacts. The 25 electron barriers that were calculated at 0.6 eV or less, with 1.5 eV or more for holes, were 0.5 eV too low on average. About a fifth of the library was added after this comparison: most of its magnets, ordered alloys and semimetals, every crystal of over 24 atoms, and those with Pr, Nd or a noble gas. Eleven electron barriers with those metals, seven of them Cr's, were then 0.77 eV off, or 0.43 without Cr on BN, which was 2.2 eV too low. Three more were stopped unfinished.", "properties": {"electron barrier": {"bar": "missed, with an error in a change of substrate of 0.63 eV, against a bar of 0.40 and 1.31 for predicting no change", "least_change_taken_as_resolved": "0.65 eV"}, "hole barrier": {"bar": "missed, with an error in a change of substrate of 0.80 eV, against a bar of 0.40 and 1.71 for predicting no change", "least_change_taken_as_resolved": "0.8 eV"}}, "failed": {"a barrier's change between two metals on one substrate": "an error of 0.44 eV, against a bar of 0.40 and 0.38 for predicting no change", "work of separation": "an error in a change of 1.04 J/m², against a bar of 0.45 and 0.54 for predicting no change"}}, "known_limit": "Against measurements of liquid metals on crystals with a gap, this method's works of separation did worse than predicting no change. They are those of ideal, clean faces, and can be many times the measured ones, above all on diamond, SiC and nitrides.", "warnings": ["Nothing tests how far the two crystals would react in time, or whether this interface could be grown. Other faces, endings or oxygen contents can give very different values."], "substrate": {"formula": "CaHBr", "space_group": "P4/nmm", "lattice_lengths_A": [3.84, 3.84, 7.88], "face": "(001)", "cells_in_the_ending": 1, "outer_planes_before_relaxing": "Br, Ca at 1.3 Å, H₂ at 2.6 Å", "on_the_relaxed_bare_face": "each element's outermost atom lies at a depth of 0.0 Å for Br, 1.4 Å for Ca and 2.6 Å for H", "hse06_gap_eV": 5.15, "r2scan_rvv10_gap_without_spin_orbit_coupling_eV": 4.43, "spin_orbit_coupling_included": true, "bare_ionisation_energy_eV": 7.41, "bare_electron_affinity_eV": 2.26}, "film": {"formula": "Zr2InN", "space_group": "P6_3/mmc", "lattice_lengths_A": [3.285, 3.285, 14.876], "face": "(0001)", "cells_in_the_ending": 1, "outer_planes_before_relaxing": "Zr, N at 1.3 Å, Zr at 2.5 Å", "on_the_relaxed_bare_face": "each element's outermost atom lies at a depth of 0.0 Å for Zr, 1.3 Å for N and 5.0 Å for In", "note": "The lattice lengths are the unstrained crystal's, and the bare levels the strained film's.", "bare_work_function_eV": 4.6}, "fit": "5 cells of Zr₂InN(0001) on 3 of CaHBr(001), with [1-100] along [110], in 44.2 Å² and 94 atoms; the film is strained by −0.8% and −4.5% in the plane and +1.9% along its normal", "values": {"electron_barrier_eV": 1.03, "hole_barrier_eV": 4.13, "work_of_separation_J_per_m2": 0.65, "shortest_distance_across_A": 2.81, "interface_dipole_eV": 1.31}, "standard_errors": {}, "definitions": {"electron_barrier_eV": "The substrate's conduction edge less the Fermi level.", "hole_barrier_eV": "The Fermi level less the substrate's valence edge.", "work_of_separation_J_per_m2": "The energy to part the interface into two relaxed slabs, with the film still strained.", "shortest_distance_across_A": "The shortest distance between an atom of the substrate and one of the film.", "interface_dipole_eV": "How far joining raises the film's levels against the substrate's, from where a common vacuum level puts them."}, "search": ["the learned potential PET-MAD, with D3's dispersion, relaxed 32 placings of 2 pairs of endings, and has a work of separation of 0.24 J/m² for this one", "CaHBr ends, before relaxing and in one cell of its face, in Br, Ca at 1.3 Å, H₂ at 2.6 Å", "Zr₂InN ends, before relaxing and in one cell of its face, in Zr, N at 1.3 Å, Zr at 2.5 Å"], "other_endings": ["in the same DFT with Zr₂InN ending in In, Zr at 2.5 Å, which ranks 0.43 J/m² behind: electron barrier 1.56 eV, hole barrier 3.60 eV, dipole +0.23 eV and work of separation 0.22 J/m², with a bare work function of 4.04 eV for Zr₂InN and In–Br nearest across (its joined cell's furthest atom, of Ca, moved 0.05 Å)"], "bonding": "shortest distance across 2.81 Å (Zr–Br, the film's atom first); contacts within 1.17 times their covalent radii and 0.7 Å of both atoms' shortest: Zr–Br 15.8 per nm² at 2.81–3.02 Å", "structure": {"cell_A": [[3.84, 3.84, 0.0], [-7.681, 3.84, 0.0], [0.0, 0.0, 50.4]], "symbols": "Br Ca H H Ca Br Br Ca H H Ca Br Br Ca H H Ca Br Br Ca H H Ca Br Br Ca H H Ca Br Br Ca H H Ca Br Br Ca H H Ca Br Br Ca H H Ca Br Br Ca H H Ca Br In Zr N Zr In Zr N Zr In Zr N Zr In Zr N Zr In Zr N Zr In Zr N Zr In Zr N Zr In Zr N Zr In Zr N Zr In Zr N Zr", "substrate_atoms": 54, "positions_from_the_learned_potential_A": [[-1.92, 3.84, 7.28], [-3.84, 5.76, 8.64], [-3.84, 3.84, 9.92], [-1.93, 5.76, 9.92], [-1.93, 3.84, 11.22], [-3.84, 5.76, 12.52], [-1.92, 3.84, 15.19], [-3.84, 5.76, 16.5], [-3.84, 3.84, 17.79], [-1.92, 5.76, 17.79], [-1.92, 3.84, 19.09], [-3.84, 5.76, 20.4], [-1.92, 3.84, 23.07], [-3.85, 5.76, 24.31], [-3.87, 3.84, 25.67], [-1.94, 5.78, 25.67], [-1.93, 3.86, 26.81], [-3.9, 5.69, 28.22], [-5.76, 3.84, 7.28], [-0.0, 1.92, 8.64], [-0.0, 0.0, 9.92], [1.91, 1.92, 9.92], [-5.77, 3.84, 11.22], [-0.0, 1.92, 12.52], [-5.76, 3.84, 15.19], [-0.0, 1.92, 16.5], [0.0, 0.0, 17.79], [1.92, 1.92, 17.79], [-5.76, 3.84, 19.09], [-0.0, 1.92, 20.4], [-5.76, 3.84, 23.07], [0.01, 1.91, 24.31], [-3.82, 7.67, 25.68], [-5.76, 5.73, 25.68], [-5.78, 3.82, 26.99], [-0.05, 2.04, 28.13], [1.92, 3.84, 7.28], [-3.84, 1.92, 8.64], [-0.0, 3.84, 9.92], [-1.93, 1.92, 9.92], [1.91, 3.84, 11.22], [0.0, 5.76, 12.52], [1.92, 3.84, 15.19], [0.0, 5.76, 16.5], [-0.0, 3.84, 17.79], [-1.92, 1.92, 17.79], [1.92, 3.84, 19.09], [0.0, 5.76, 20.4], [1.92, 3.84, 23.07], [-3.85, 1.93, 24.3], [0.01, 3.86, 25.63], [-1.9, 1.93, 25.63], [1.94, 3.83, 26.83], [-3.74, 1.87, 28.12], [0.4, 0.77, 43.12], [-1.4, 1.29, 40.58], [2.96, 3.34, 39.32], [0.4, 0.78, 38.02], [-1.37, 1.31, 35.52], [0.39, 0.8, 33.04], [2.94, 3.34, 31.78], [-1.44, 1.27, 30.45], [-1.91, 3.07, 43.12], [-3.7, 3.59, 40.58], [-3.18, 1.8, 39.32], [-1.9, 3.08, 38.02], [-3.67, 3.61, 35.52], [-1.92, 3.07, 33.02], [-3.2, 1.79, 31.73], [-3.7, 3.6, 30.39], [1.17, 3.84, 43.12], [-0.63, 4.36, 40.58], [-0.11, 2.57, 39.32], [1.17, 3.85, 38.02], [-0.6, 4.38, 35.52], [1.16, 3.83, 33.02], [-0.11, 2.55, 31.73], [-0.64, 4.31, 30.44], [-4.21, 5.38, 43.12], [1.68, 2.06, 40.58], [-5.49, 4.11, 39.32], [-4.21, 5.39, 38.02], [1.7, 2.08, 35.52], [-4.22, 5.37, 33.04], [-5.49, 4.1, 31.81], [1.69, 2.06, 30.38], [-1.14, 6.14, 43.12], [-2.93, 6.67, 40.58], [-2.42, 4.88, 39.32], [-1.14, 6.16, 38.02], [-2.91, 6.69, 35.52], [-1.11, 6.13, 33.04], [-2.41, 4.85, 31.78], [-2.91, 6.68, 30.58]], "relaxed_positions_A": [[-1.92, 3.84, 7.28], [-3.84, 5.76, 8.64], [-3.84, 3.84, 9.92], [-1.93, 5.76, 9.92], [-1.93, 3.84, 11.22], [-3.84, 5.76, 12.52], [-1.92, 3.84, 15.19], [-3.84, 5.76, 16.5], [-3.84, 3.84, 17.79], [-1.92, 5.76, 17.79], [-1.92, 3.84, 19.09], [-3.84, 5.76, 20.4], [-1.92, 3.84, 23.07], [-3.85, 5.75, 24.36], [-3.86, 3.83, 25.67], [-1.96, 5.74, 25.67], [-1.93, 3.82, 26.95], [-3.89, 5.71, 28.26], [-5.76, 3.84, 7.28], [-0.0, 1.92, 8.64], [-0.0, 0.0, 9.92], [1.91, 1.92, 9.92], [-5.77, 3.84, 11.22], [0.0, 1.92, 12.52], [-5.76, 3.84, 15.19], [0.0, 1.92, 16.5], [0.0, 0.0, 17.79], [1.92, 1.92, 17.79], [-5.76, 3.84, 19.09], [0.0, 1.92, 20.4], [-5.76, 3.84, 23.07], [-0.01, 1.91, 24.37], [-3.86, 7.65, 25.67], [-5.77, 5.75, 25.68], [-5.79, 3.82, 26.93], [0.0, 1.89, 28.12], [1.92, 3.84, 7.28], [-3.84, 1.92, 8.64], [-0.0, 3.84, 9.92], [-1.93, 1.92, 9.92], [1.91, 3.84, 11.22], [0.0, 5.76, 12.52], [1.92, 3.84, 15.19], [0.0, 5.76, 16.5], [0.0, 3.84, 17.79], [-1.92, 1.92, 17.79], [1.92, 3.84, 19.09], [0.0, 5.76, 20.4], [1.92, 3.84, 23.07], [-3.85, 1.91, 24.37], [-0.01, 3.84, 25.66], [-1.92, 1.91, 25.66], [1.9, 3.83, 26.96], [-3.88, 1.92, 28.11], [0.5, 0.86, 43.24], [-1.29, 1.39, 40.7], [3.07, 3.44, 39.43], [0.51, 0.88, 38.14], [-1.26, 1.4, 35.63], [0.49, 0.88, 33.13], [3.04, 3.41, 31.87], [-1.3, 1.38, 30.59], [-1.8, 3.17, 43.24], [-3.6, 3.69, 40.7], [-3.08, 1.9, 39.43], [-1.8, 3.18, 38.14], [-3.57, 3.71, 35.63], [-1.81, 3.16, 33.1], [-3.08, 1.91, 31.82], [-3.62, 3.68, 30.49], [1.27, 3.93, 43.24], [-0.52, 4.46, 40.7], [-0.01, 2.67, 39.43], [1.27, 3.95, 38.14], [-0.5, 4.48, 35.63], [1.26, 3.93, 33.11], [0.0, 2.66, 31.83], [-0.53, 4.44, 30.58], [-4.11, 5.47, 43.24], [1.78, 2.15, 40.7], [-5.38, 4.2, 39.43], [-4.1, 5.48, 38.14], [1.81, 2.17, 35.63], [-4.12, 5.46, 33.13], [-5.4, 4.18, 31.9], [1.78, 2.12, 30.49], [-1.03, 6.24, 43.24], [-2.83, 6.76, 40.7], [-2.31, 4.97, 39.43], [-1.03, 6.25, 38.14], [-2.8, 6.78, 35.63], [-1.02, 6.23, 33.13], [-2.34, 4.94, 31.86], [-2.84, 6.75, 30.66]], "largest_force_eV_per_A": 0.042}, "run_times": ["structure search with the learned potential PET-MAD and D3 (94 atoms): 99 s on 16 vCPUs (AMD EPYC).", "r²SCAN+rVV10 potentials and edges of a bulk crystal in our DFT code (6 atoms): 5 s on 16 vCPUs (AMD EPYC).", "HSE06 band edges of a bulk crystal in our DFT code (6 atoms): 5 s on 16 vCPUs (AMD EPYC).", "r²SCAN+rVV10 relaxation of a slab in our DFT code, 5 runs (40 to 94 atoms): 31 to 304 s each on 16 vCPUs (AMD EPYC, Intel Xeon).", "r²SCAN+rVV10 single point of a slab in our DFT code, 5 runs (40 to 94 atoms): 31 to 276 s each on 16 vCPUs (AMD EPYC)."]}